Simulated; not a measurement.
{"material": "I4/mcm KInTe₂(110) on Fm-3m Cs₂PtCl₆(111)", "family": "junctions of semiconductors and insulators", "design": {"substrate": "Cs2PtCl6", "film": "KInTe2", "fit": 1}, "method": "One abrupt interface between two stoichiometric slabs in vacuum, at 0 K, with the film strained to the substrate. Indices are on the axes of each space group's standard setting. Each crystal was relaxed beforehand in r²SCAN+rVV10 in VASP. The learned potential PET-MAD ranked its faces and endings, and with D3 chose the arrangement, and but for magnetic metals and some other magnets set the film's thinning and inner displacements and each slab's far face, which DFT holds as they are. r²SCAN+rVV10 in our DFT code (PAW, 480 eV, dipole correction) relaxed up to 6 Å on each side of the interface, and the same atoms of each slab alone, for up to three pairs of endings. The values are those of the pair with the highest work of separation less the cost of its two cuts, which is the potential's less what the bare slabs gain in DFT. Band edges are those of the unstrained bulk crystals in HSE06, plus any spin–orbit shift from r²SCAN in VASP, lined up by the atoms' potentials in each slab's middle, and followed to the interface along any field there.", "check_against_measurements": {"summary": "The valence offsets were compared with published measurements on 103 pairs, whatever face was measured, and the conduction offsets on 40, many of them derived from measured gaps. They were 0.91 and 0.93 eV off (root mean square). Half of the valence offsets were within 0.38 eV, but 19 missed by over 1 eV, and the worst by 3.9 eV. Sorted afterwards, those with a face that is said to be made neutral by a partly filled plane, or with a warning of a field, did no better than predicting no change, and those with a gap of over 6 eV were about 1.2 eV off. The work and the dipole are unchecked. About a fifth of the library was added after this comparison: most of its magnets, ordered alloys and semimetals, every crystal of over 24 atoms, and those with Pr, Nd or a noble gas.", "properties": {"valence offset": {"bar": "missed, with a mean error in a change of 0.92 eV, against a bar of 0.35 and 1.76 for predicting no change", "least_change_taken_as_resolved": "0.95 eV"}, "conduction offset": {"bar": "missed, with a mean error in a change of 0.70 eV, against a bar of 0.35 and 1.42 for predicting no change", "least_change_taken_as_resolved": "0.95 eV"}}}, "known_limit": "Our DFT code often warns that a k-mesh, which is shifted off Γ, lacks the crystal's symmetry. For 107 bulk crystals with that warning, the HSE06 gaps were within 0.1 eV of VASP's. Its effect on the slabs is untested.", "warnings": ["Nothing tests how far the two crystals would react in time, or whether this interface could be grown. Other faces, endings or oxygen contents can give very different values."], "caution": "Some of these results are doubtful; see the notes after them.", "substrate": {"formula": "Cs2PtCl6", "space_group": "Fm-3m", "lattice_lengths_A": [10.153, 10.153, 10.153], "face": "(111)", "cells_in_the_ending": 1, "outer_planes_before_relaxing": "CsCl₃, Pt at 1.5 Å, CsCl₃ at 2.8 Å", "on_the_relaxed_bare_face": "each element's outermost atom lies at a depth of 0.0 Å for Cs, 0.0 Å for Cl and 1.4 Å for Pt", "hse06_gap_eV": 3.15, "r2scan_rvv10_gap_without_spin_orbit_coupling_eV": 2.18, "spin_orbit_coupling_included": true, "bare_ionisation_energy_eV": 7.33, "bare_electron_affinity_eV": 4.17}, "film": {"formula": "KInTe2", "space_group": "I4/mcm", "lattice_lengths_A": [8.621, 8.621, 7.336], "face": "(110)", "cells_in_the_ending": 1, "outer_planes_before_relaxing": "K, Te at 0.9 Å (the cut goes through a plane of K₂, and leaves it partly filled, with K)", "on_the_relaxed_bare_face": "each element's outermost atom lies at a depth of 0.0 Å for K, 0.5 Å for Te and 2.7 Å for In", "note": "The lattice lengths are the unstrained crystal's, and the bare levels the strained film's.", "hse06_gap_eV": 1.61, "r2scan_rvv10_gap_without_spin_orbit_coupling_eV": 1.31, "spin_orbit_coupling_included": true, "bare_ionisation_energy_eV": 3.75, "bare_electron_affinity_eV": 2.14}, "fit": "1 cell of KInTe₂(110) on 1 of Cs₂PtCl₆(111), with [1-11] along [10-1], in 44.6 Å² and 68 atoms; the film is strained by +2.0% and −2.1% in the plane and +0.1% along its normal", "values": {"valence_offset_eV": 2.56, "conduction_offset_eV": 1.02, "work_of_separation_J_per_m2": 0.33, "shortest_distance_across_A": 3.2, "interface_dipole_eV": -1.01, "alignment": "staggered (type II), with the lower conduction edge in Cs₂PtCl₆ and the higher valence edge in KInTe₂"}, "standard_errors": {"valence_offset_eV": 0.2, "conduction_offset_eV": 0.2, "interface_dipole_eV": 0.2}, "definitions": {"valence_offset_eV": "The film's valence edge less the substrate's.", "conduction_offset_eV": "The film's conduction edge less the substrate's.", "work_of_separation_J_per_m2": "The energy to part the interface into two relaxed slabs, with the film still strained.", "shortest_distance_across_A": "The shortest distance between an atom of the substrate and one of the film.", "interface_dipole_eV": "How far joining raises the film's levels against the substrate's, from where a common vacuum level puts them.", "standard_errors": "Rough allowances for tied endings, a field in a slab, charge in r²SCAN's bands or a semimetal's gap on the k-mesh. They aren't statistical, and leave out the method's own error."}, "search": ["the learned potential PET-MAD, with D3's dispersion, relaxed 32 placings, and has a work of separation of 0.43 J/m² for this one", "Cs₂PtCl₆ ends, before relaxing and in one cell of its face, in CsCl₃, Pt at 1.5 Å, CsCl₃ at 2.8 Å", "KInTe₂ ends, before relaxing and in one cell of its face, in K, Te at 0.9 Å (the cut goes through a plane of K₂, and leaves it partly filled, with K)"], "other_endings": [], "bonding": "shortest distance across 3.20 Å (K–Cl, the film's atom first); contacts within 1.17 times their covalent radii and 0.7 Å of both atoms' shortest: K–Cl 6.7 per nm² at 3.20–3.21 Å, Te–Cs 2.2 per nm² at 3.90 Å", "structure": {"cell_A": [[7.179, 0.0, 0.0], [-3.59, 6.217, 0.0], [0.0, 0.0, 60.48]], "symbols": "Cs Cl Cl Cl Pt Cl Cl Cl Cs Cs Cl Cl Cl Pt Cl Cl Cl Cs Cs Cl Cl Cl Pt Cl Cl Cl Cs Cs Cl Cl Cl Pt Cl Cl Cl Cs K Te In In Te Te Te K K Te In In Te Te Te K K Te In In Te Te Te K K Te In In Te Te Te K", "substrate_atoms": 36, "positions_from_the_learned_potential_A": [[0.0, 4.14, 6.79], [5.53, 0.96, 6.86], [3.59, 4.31, 6.85], [1.66, 0.96, 6.85], [0.0, 0.0, 8.2], [-1.94, 5.27, 9.56], [0.0, 1.91, 9.56], [1.94, 5.26, 9.56], [3.6, 2.08, 9.71], [0.0, 0.0, 12.64], [1.94, 3.03, 12.76], [3.59, 0.16, 12.76], [5.24, 3.03, 12.76], [3.59, 2.07, 14.11], [5.24, 1.12, 15.46], [3.59, 3.98, 15.46], [1.94, 1.12, 15.46], [0.0, 4.14, 15.57], [3.59, 2.07, 18.5], [-1.65, 5.1, 18.62], [0.0, 2.24, 18.62], [1.65, 5.1, 18.62], [0.0, 4.14, 19.97], [1.65, 3.19, 21.32], [-0.0, 6.05, 21.32], [-1.65, 3.19, 21.32], [0.0, 0.0, 21.43], [-0.0, 4.14, 24.3], [5.53, 0.94, 24.56], [3.59, 4.31, 24.55], [1.64, 0.95, 24.57], [3.58, 6.2, 25.92], [-1.94, 5.24, 27.29], [-0.01, 1.91, 27.3], [1.92, 5.23, 27.27], [3.6, 2.05, 27.24], [5.36, 3.13, 53.69], [1.77, 3.13, 53.23], [0.9, 4.68, 51.02], [2.66, 1.57, 51.03], [5.44, 1.1, 50.99], [-1.88, 5.16, 50.99], [1.78, 3.13, 48.85], [7.17, 0.02, 47.97], [-1.81, 3.13, 47.96], [3.57, 0.02, 47.09], [2.69, 1.58, 44.91], [0.88, 4.68, 44.92], [3.67, 4.23, 44.91], [-0.1, 2.03, 44.91], [3.57, 0.02, 42.74], [5.37, 3.13, 41.87], [-0.01, 0.02, 41.86], [1.78, 3.13, 40.99], [0.89, 4.69, 38.81], [2.67, 1.57, 38.81], [5.46, 1.12, 38.81], [-1.9, 5.14, 38.81], [1.78, 3.13, 36.64], [7.17, 0.02, 35.77], [-1.81, 3.13, 35.76], [3.57, 0.02, 34.94], [2.69, 1.58, 32.75], [0.86, 4.66, 32.76], [3.65, 4.22, 32.76], [-0.09, 2.03, 32.76], [-0.04, 6.22, 30.61], [7.15, 0.01, 29.83]], "relaxed_positions_A": [[0.0, 4.14, 6.79], [5.53, 0.96, 6.86], [3.59, 4.31, 6.85], [1.66, 0.96, 6.85], [0.0, 0.0, 8.2], [-1.94, 5.27, 9.56], [0.0, 1.91, 9.56], [1.94, 5.26, 9.56], [3.6, 2.08, 9.71], [0.0, 0.0, 12.64], [1.94, 3.03, 12.76], [3.59, 0.16, 12.76], [5.24, 3.03, 12.76], [3.59, 2.07, 14.11], [5.24, 1.12, 15.46], [3.59, 3.98, 15.46], [1.94, 1.12, 15.46], [0.0, 4.14, 15.57], [3.59, 2.07, 18.5], [-1.65, 5.1, 18.62], [0.0, 2.24, 18.62], [1.65, 5.1, 18.62], [0.0, 4.14, 19.97], [1.65, 3.19, 21.32], [0.0, 6.05, 21.32], [-1.65, 3.19, 21.32], [0.0, 0.0, 21.43], [-0.0, 4.14, 24.35], [5.52, 0.95, 24.52], [3.59, 4.3, 24.53], [1.65, 0.95, 24.53], [3.58, 6.21, 25.89], [-1.94, 5.27, 27.26], [-0.0, 1.92, 27.25], [1.92, 5.25, 27.25], [3.6, 2.07, 27.27], [5.36, 3.11, 53.68], [1.77, 3.11, 53.22], [0.9, 4.67, 51.01], [2.65, 1.56, 51.01], [5.44, 1.09, 50.97], [-1.89, 5.14, 50.98], [1.77, 3.11, 48.84], [7.16, 0.01, 47.95], [-1.81, 3.12, 47.95], [3.57, 0.01, 47.07], [2.68, 1.57, 44.9], [0.87, 4.67, 44.9], [3.66, 4.22, 44.9], [-0.11, 2.01, 44.9], [3.57, 0.01, 42.73], [5.37, 3.12, 41.85], [-0.02, 0.01, 41.85], [1.77, 3.12, 40.97], [0.89, 4.68, 38.8], [2.67, 1.56, 38.8], [5.46, 1.11, 38.8], [-1.9, 5.12, 38.8], [1.77, 3.11, 36.63], [7.16, 0.01, 35.75], [-1.81, 3.12, 35.75], [3.57, 0.01, 34.91], [2.68, 1.56, 32.74], [0.87, 4.66, 32.75], [3.65, 4.2, 32.7], [-0.1, 2.02, 32.72], [-0.03, 6.2, 30.57], [7.15, 0.01, 29.83]], "largest_force_eV_per_A": 0.026}, "notes_on_the_results": {"warnings": ["KInTe₂'s bare levels, and so the dipole, are those of its partly filled plane, and may be far from a real surface's. So may the line-up, where the crystals hardly bond.", "In r²SCAN's narrower gaps the two crystals' bands overlap, so charge that passes between them may make the offsets too small."]}, "run_times": ["structure search with the learned potential PET-MAD and D3 (68 atoms): 109 s on 16 vCPUs (AMD EPYC).", "r²SCAN+rVV10 potentials and edges of a bulk crystal in our DFT code, 2 runs (8 to 9 atoms): 5 to 8 s each on 16 vCPUs (AMD EPYC).", "HSE06 band edges of a bulk crystal in our DFT code, 2 runs (8 to 9 atoms): 10 s each on 16 vCPUs (AMD EPYC).", "r²SCAN+rVV10 relaxation of a slab in our DFT code, 3 runs (32 to 68 atoms): 34 to 204 s each on 16 vCPUs (AMD EPYC).", "r²SCAN+rVV10 single point of a slab in our DFT code, 3 runs (32 to 68 atoms): 24 to 97 s each on 16 vCPUs (AMD EPYC)."]}